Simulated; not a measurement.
{"material": "amorphous Si₅₁La₃₆Al₁₃ oxynitride with 21% N", "family": "silicate, aluminate and oxynitride glasses", "design": {"Al": 13, "Mg": 0, "Sr": 0, "La": 36, "Y": 0, "Sc": 0, "Ta": 0, "Ti": 0, "nitrogen": 21}, "nominal_atomic_percent": {"Si": 19.7, "La": 13.91, "Al": 5.02, "O": 48.48, "N": 12.89}, "method": "One small cell of this glass, which a learned potential quenched from the melt. r²SCAN in the DFT code relaxed the atoms without spin, in a cell whose volume the potential had set, and HSE06 was run on the result. A gap lies between a cell's highest filled and lowest empty levels at Γ, so tail and defect states count. The formation energy is from the elements' crystals and O₂ and N₂ molecules, with no correction. The quench is many orders of magnitude faster than any real melt's, and the glass has no hydrogen or pores, so a deposited film may be denser or lighter. This composition may crystallise, unmix or lose nitrogen when it is really melted.", "check_against_measurements": "None of these values has been checked against measurements.", "atoms_in_the_cell": {"Al": 4, "La": 11, "N": 11, "O": 38, "Si": 16}, "shows_crystalline_order": false, "formation_energy_ev_per_atom": -2.837, "r2scan_gap_ev": 3.101, "hse06_gap_ev": 4.154, "relaxation": {"converged": true, "steps": 7, "energy_change_ev": -0.123, "largest_force_left_ev_per_angstrom": 0.055}, "structure_from_the_learned_potential": {"cubic_cell_side_angstrom": 10.376, "positions_angstrom": {"Al": [[5.328, 6.099, 3.045], [2.399, 4.616, 9.048], [10.221, 1.595, 7.473], [2.957, 10.351, 3.682]], "La": [[0.406, 6.086, 1.387], [4.226, 2.991, 3.605], [8.431, 8.589, 9.041], [2.954, 6.936, 5.437], [9.21, 6.87, 5.214], [9.268, 10.226, 2.334], [5.379, 0.19, 0.75], [8.254, 3.031, 4.781], [4.833, 1.233, 7.549], [4.058, 7.656, 9.179], [7.942, 4.759, 8.714]], "N": [[4.763, 5.795, 7.161], [9.418, 2.349, 9.048], [4.146, 4.86, 9.705], [9.789, 4.746, 4.706], [5.477, 9.873, 6.02], [8.131, 8.913, 6.554], [0.937, 7.848, 6.582], [9.116, 4.101, 0.771], [7.612, 0.153, 4.196], [3.154, 3.508, 7.774], [1.436, 3.996, 2.746]], "O": [[0.284, 7.781, 9.424], [7.976, 6.772, 0.157], [6.234, 7.326, 5.533], [4.222, 10.092, 9.182], [2.341, 9.547, 5.142], [3.999, 7.24, 3.257], [7.313, 9.078, 1.27], [7.738, 1.782, 0.919], [2.557, 9.249, 2.39], [1.021, 4.195, 9.958], [2.001, 6.156, 8.263], [8.844, 1.223, 6.406], [7.39, 5.098, 6.276], [5.895, 2.02, 5.117], [4.629, 8.318, 0.961], [4.65, 4.894, 2.0], [2.223, 4.472, 5.31], [9.297, 10.359, 10.272], [5.256, 5.189, 4.572], [6.535, 4.101, 0.326], [9.572, 6.197, 7.725], [5.916, 3.41, 8.062], [7.025, 0.637, 9.095], [0.776, 2.842, 6.743], [4.574, 2.516, 1.054], [1.256, 6.428, 3.889], [2.259, 1.46, 3.057], [9.232, 7.716, 2.362], [2.456, 6.987, 0.951], [6.161, 8.104, 8.111], [0.768, 0.113, 7.267], [7.109, 3.48, 2.822], [3.186, 2.01, 5.617], [4.748, 0.336, 3.503], [6.86, 6.724, 2.65], [10.02, 1.854, 3.382], [10.081, 9.664, 4.947], [0.603, 2.003, 1.015]], "Si": [[7.682, 3.434, 1.337], [0.976, 4.801, 4.155], [0.6, 7.018, 8.035], [10.268, 3.109, 0.024], [8.344, 1.214, 9.819], [4.891, 4.056, 0.626], [0.98, 2.39, 2.603], [5.943, 5.755, 5.968], [3.343, 7.94, 1.907], [4.614, 4.382, 8.079], [5.975, 0.426, 4.679], [7.753, 7.53, 1.596], [8.585, 10.198, 5.564], [2.3, 3.141, 6.358], [0.975, 9.447, 6.056], [6.45, 8.62, 6.573]]}}, "structure_relaxed_by_dft": {"cubic_cell_side_angstrom": 10.376, "positions_angstrom": {"Al": [[5.348, 6.074, 3.052], [2.391, 4.607, 9.054], [10.212, 1.621, 7.471], [2.942, 10.351, 3.697]], "La": [[0.389, 6.118, 1.341], [4.214, 2.982, 3.588], [8.43, 8.615, 9.048], [2.95, 6.954, 5.467], [9.197, 6.849, 5.202], [9.254, 10.252, 2.331], [5.368, 0.207, 0.708], [8.274, 3.035, 4.78], [4.826, 1.25, 7.498], [4.037, 7.687, 9.189], [7.938, 4.799, 8.76]], "N": [[4.769, 5.775, 7.137], [9.407, 2.365, 9.056], [4.146, 4.884, 9.704], [9.789, 4.767, 4.606], [5.469, 9.825, 6.01], [8.129, 8.916, 6.577], [0.953, 7.88, 6.635], [9.109, 4.097, 0.807], [7.599, 0.137, 4.204], [3.146, 3.499, 7.786], [1.49, 4.001, 2.748]], "O": [[0.283, 7.703, 9.471], [7.993, 6.748, 0.137], [6.292, 7.284, 5.536], [4.258, 10.069, 9.175], [2.34, 9.568, 5.173], [4.036, 7.239, 3.276], [7.321, 9.053, 1.206], [7.734, 1.783, 0.903], [2.561, 9.219, 2.427], [0.983, 4.224, 9.938], [2.006, 6.137, 8.24], [8.834, 1.225, 6.412], [7.403, 5.042, 6.271], [5.864, 1.984, 5.162], [4.63, 8.329, 0.967], [4.642, 4.883, 2.009], [2.204, 4.514, 5.34], [9.31, 0.001, 10.279], [5.288, 5.146, 4.565], [6.53, 4.105, 0.341], [9.589, 6.166, 7.711], [5.919, 3.418, 8.09], [7.044, 0.626, 9.069], [0.733, 2.891, 6.74], [4.538, 2.526, 1.017], [1.295, 6.453, 3.897], [2.241, 1.444, 3.045], [9.225, 7.72, 2.343], [2.488, 6.979, 0.961], [6.162, 8.069, 8.115], [0.792, 0.16, 7.288], [7.069, 3.414, 2.825], [3.134, 2.043, 5.606], [4.734, 0.359, 3.497], [6.866, 6.702, 2.618], [10.007, 1.904, 3.351], [10.085, 9.697, 4.974], [0.632, 2.025, 0.996]], "Si": [[7.666, 3.422, 1.354], [1.004, 4.825, 4.133], [0.602, 6.992, 8.059], [10.257, 3.121, 0.032], [8.343, 1.214, 9.817], [4.88, 4.069, 0.625], [0.989, 2.407, 2.589], [5.965, 5.723, 5.959], [3.367, 7.921, 1.927], [4.617, 4.383, 8.083], [5.957, 0.403, 4.68], [7.758, 7.519, 1.573], [8.579, 10.194, 5.577], [2.272, 3.172, 6.368], [0.975, 9.478, 6.084], [6.456, 8.585, 6.584]]}}, "run_times": ["a learned potential's quench at 7 K/ps in LAMMPS, 4 melts to a run, 4 runs (399 to 401 atoms): 3,533 to 4,432 s each on 4 vCPUs (AMD EPYC).", "a learned potential's quench of 6 small cells in LAMMPS (80 atoms): 250 s on 4 vCPUs (AMD EPYC).", "r²SCAN relaxation, 6 runs (78 to 83 atoms): 50 to 83 s each on 16 vCPUs (Intel Xeon).", "r²SCAN single point, 6 runs (78 to 83 atoms): 6 to 21 s each on 16 vCPUs (AMD EPYC, Intel Xeon).", "HSE06 single point, 6 runs (78 to 83 atoms): 15 to 74 s each on 16 vCPUs (AMD EPYC, Intel Xeon)."]}